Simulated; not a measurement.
{"series": "Adsorption of EtI on metals with adsorbed O", "what_changes": "the metal, with its usual cover of O", "about": "These values are gathered from the members' own records, and the series may have further members that aren't given here. A pair of members is compared in the methods that have both. The methods disagree on it if two put it in opposite orders, each by more than any stated margin, and it's otherwise too close to tell if one is within that margin. Signs are counted likewise. A percentage is null where the mean size is within the margin. Agreement between methods doesn't show that they're right.", "quantities": [{"quantity": "adsorption energy, in eV", "methods_and_checks": ["Plane-wave PAW DFT, with one adsorbate in a periodic slab's cell. A learned potential proposed the poses, r²SCAN+rVV10 relaxed the best, and the other functionals took its lowest structure, which they relaxed again on metals and left as it was elsewhere, so another form may be lower in them. Each value is for the lowest structure found in which the adsorbate stays whole, counted from the clean slab and the free adsorbate, and is negative for binding. A member that reacted in every start, or in effect in its lowest structure, is missing. Reactions weren't searched for and no barrier was calculated, so a member with no remark on a lower product may be only metastable too. Members can also differ in their cell, as each one's coverage shows, and unlike surfaces in their slab's thickness and in how fully they're ended."], "members": [{"member": "Mo(110), with half a layer of O in threefold hollows (2×1)", "note": "0.9 per nm²; I bonded to the surface's Mo at 2.95 Å; its class is unchecked against measurements", "r²SCAN+rVV10": -0.99, "rev-vdW-DF2": -0.88, "vdW-DF2": -0.64}, {"member": "Ru(0001), with a quarter layer of O in hcp hollows (2×2)", "note": "1.0 per nm²; I bonded to the surface's Ru at 2.71 Å; its class is unchecked against measurements", "r²SCAN+rVV10": -1.42, "rev-vdW-DF2": -1.26, "vdW-DF2": -0.88}, {"member": "W(110), with half a layer of O in threefold hollows (2×1)", "note": "0.9 per nm²; I bonded to the surface's W at 2.91 Å; its class is unchecked against measurements", "r²SCAN+rVV10": -0.95, "rev-vdW-DF2": -0.83, "vdW-DF2": -0.57}], "agreement": {"margin": 0.05, "all methods": {"on_each_member's_sign": {"agree": 3, "disagree": 0}, "on_each_pair's_order": {"agree": 2, "disagree": 0, "too_close_to_tell": 1}}, "rev-vdW-DF2 against r²SCAN+rVV10": {"on_each_member's_sign": {"agree": 3, "disagree": 0}, "on_each_pair's_order": {"agree": 2, "disagree": 0, "too_close_to_tell": 1}, "mean_difference": 0.13, "mean_absolute_difference_as_percent_of_the_mean_size": 11.6, "mean_absolute_difference_in_changes_between_members_as_percent_of_their_mean_size": 10.6}, "vdW-DF2 against r²SCAN+rVV10": {"on_each_member's_sign": {"agree": 3, "disagree": 0}, "on_each_pair's_order": {"agree": 2, "disagree": 0, "too_close_to_tell": 1}, "mean_difference": 0.423, "mean_absolute_difference_as_percent_of_the_mean_size": 37.8, "mean_absolute_difference_in_changes_between_members_as_percent_of_their_mean_size": 40.4}}}]}